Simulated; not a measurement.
{"series": "Interstitials at the I3 (T2) stacking fault on (0 0 0 1) in hexagonal-diamond Si", "what_changes": "the guest", "about": "These values are gathered from the members' own records, and the series may have further members that aren't given here. A pair of members is compared in the methods that have both. The methods disagree on it if two put it in opposite orders, each by more than any stated margin, and it's otherwise too close to tell if one is within that margin. Signs are counted likewise. A percentage is null where the mean size is within the margin. Agreement between methods doesn't show that they're right.", "quantities": [{"quantity": "the segregation energy on the lowest site found in or beside the fault, in eV", "methods_and_checks": ["Each energy is against a site far from the fault, and is negative where the fault binds the guest. r²SCAN relaxed a member in VASP 6.6.1, with plane waves and PAW, and any other functional is a single point on that structure, scaled to its own volume but for HSE06, which had one k-point and adds r²SCAN's change from that to its mesh. No segregation energy has been checked against a measurement. Any checks and tests that are quoted were made in another program, our DFT code, on like cells. On 33 cases in semiconductors, the two programs' segregation energies differed on average by 0.005 eV (2%) in r²SCAN and 0.004 (2%) in HSE06, and at most by 0.04 of 1.5 eV."], "members": [{"member": "interstitial He, neutral", "r2SCAN": -0.003, "HSE06": -0.003, "PBEsol": -0.003}, {"member": "interstitial Li, at a charge of +1", "r2SCAN": 0.015, "HSE06": 0.014, "PBEsol": 0.015}, {"member": "interstitial Na, at a charge of +1", "r2SCAN": 0.01, "HSE06": 0.008, "PBEsol": 0.009}, {"member": "interstitial Cu, at a charge of +1", "r2SCAN": -0.009, "HSE06": -0.105, "PBEsol": -0.09}], "agreement": {"margin": 0.01, "all methods": {"on_each_member's_sign": {"agree": 1, "disagree": 0, "too_close_to_tell": 3}, "on_each_pair's_order": {"agree": 4, "disagree": 0, "too_close_to_tell": 2}}, "HSE06 against r2SCAN": {"on_each_member's_sign": {"agree": 1, "disagree": 0, "too_close_to_tell": 3}, "on_each_pair's_order": {"agree": 4, "disagree": 0, "too_close_to_tell": 2}, "mean_difference": -0.0248, "mean_absolute_difference_as_percent_of_the_mean_size": null, "mean_absolute_difference_in_changes_between_members_as_percent_of_their_mean_size": 340.0}, "PBEsol against r2SCAN": {"on_each_member's_sign": {"agree": 1, "disagree": 0, "too_close_to_tell": 3}, "on_each_pair's_order": {"agree": 4, "disagree": 0, "too_close_to_tell": 2}, "mean_difference": -0.0205, "mean_absolute_difference_as_percent_of_the_mean_size": null, "mean_absolute_difference_in_changes_between_members_as_percent_of_their_mean_size": 287.1}}}]}